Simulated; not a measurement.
{"material": "P6₃/mmc V₂GaC(0001) on R-3m RbLuSe₂(10-14)", "family": "metals on semiconductors and insulators", "design": {"substrate": "RbLuSe2", "film": "V2GaC", "fit": 1}, "method": "One abrupt interface between two stoichiometric slabs in vacuum, at 0 K, with the film strained to the substrate. Indices are on the axes of each space group's standard setting. Each crystal was relaxed beforehand in r²SCAN+rVV10 in VASP. The learned potential PET-MAD ranked its faces and endings, and with D3 chose the arrangement, and but for magnetic metals and some other magnets set the film's thinning and inner displacements and each slab's far face, which DFT holds as they are. r²SCAN+rVV10 in our DFT code (PAW, 480 eV, dipole correction) relaxed up to 6 Å on each side of the interface, and the same atoms of each slab alone, for up to three pairs of endings. The values are those of the pair with the highest work of separation less the cost of its two cuts, which is the potential's less what the bare slabs gain in DFT. Band edges are those of the unstrained bulk crystals in HSE06, plus any spin–orbit shift from r²SCAN in VASP, lined up by the atoms' potentials in each slab's middle, and followed to the interface along any field there.", "check_against_measurements": {"summary": "The barriers were compared with published measurements on 249 pairs, whatever face was measured and with a pair's two barriers related by its measured gap, and were 0.45 eV off for electrons and 0.53 for holes (root mean square), with the largest misses on wide gaps. Their differences between two substrates under one metal beat predicting none, though for electrons only narrowly without the gaps of over 5 eV, but those between two metals on one substrate didn't: they were 0.44 eV off against 0.38, though 70% of those measured at 0.2 eV or more had the right sign. The works were compared with those of 62 pairs, mostly from liquid drops on ceramics or glass and then raised by 28% (the median by which the solid metals' calculated surface energies exceed their liquids' measured surface tensions), and were 0.76 J/m² too high on average, most of all on nitrides, SiC and diamond, and their differences were worse than predicting none (1.04 against 0.54 J/m²). The dipole is unchecked. Where two metals' barriers were calculated to differ by 0.65 eV or more, the measured difference was typically a third of that, so a ranking of metals is the calculation's, and may not hold in real contacts. The 25 electron barriers that were calculated at 0.6 eV or less, with 1.5 eV or more for holes, were 0.5 eV too low on average. About a fifth of the library was added after this comparison: most of its magnets, ordered alloys and semimetals, every crystal of over 24 atoms, and those with Pr, Nd or a noble gas. Eleven electron barriers with those metals, seven of them Cr's, were then 0.77 eV off, or 0.43 without Cr on BN, which was 2.2 eV too low. Three more were stopped unfinished.", "properties": {"electron barrier": {"bar": "missed, with an error in a change of substrate of 0.63 eV, against a bar of 0.40 and 1.31 for predicting no change", "least_change_taken_as_resolved": "0.65 eV"}, "hole barrier": {"bar": "missed, with an error in a change of substrate of 0.80 eV, against a bar of 0.40 and 1.71 for predicting no change", "least_change_taken_as_resolved": "0.8 eV"}}, "failed": {"a barrier's change between two metals on one substrate": "an error of 0.44 eV, against a bar of 0.40 and 0.38 for predicting no change", "work of separation": "an error in a change of 1.04 J/m², against a bar of 0.45 and 0.54 for predicting no change"}}, "known_limit": "Against measurements of liquid metals on crystals with a gap, this method's works of separation did worse than predicting no change. They are those of ideal, clean faces, and can be many times the measured ones, above all on diamond, SiC and nitrides. Where our DFT code holds a lanthanide's 4f shell in the core, it uses pslibrary's PAW files with an added f projector. That projector was set by agreement with VASP, so a repeat in VASP isn't wholly independent.", "warnings": ["The 4f electrons of Lu are held in the core, as for a trivalent atom, by pslibrary's PAW files with an added f projector that was set by agreement with VASP.", "Nothing tests how far the two crystals would react in time, or whether this interface could be grown. Other faces, endings or oxygen contents can give very different values."], "caution": "Some of these results are doubtful; see the notes after them.", "substrate": {"formula": "RbLuSe2", "space_group": "R-3m", "lattice_lengths_A": [4.111, 4.111, 23.668], "face": "(10-14)", "cells_in_the_ending": 1, "outer_planes_before_relaxing": "RbLuSe, Se at 0.5 Å", "on_the_relaxed_bare_face": "each element's outermost atom lies at a depth of 0.0 Å for Rb, 0.0 Å for Se and 0.6 Å for Lu", "hse06_gap_eV": 2.65, "r2scan_rvv10_gap_without_spin_orbit_coupling_eV": 2.34, "spin_orbit_coupling_included": true, "bare_ionisation_energy_eV": 4.75, "bare_electron_affinity_eV": 2.1}, "film": {"formula": "V2GaC", "space_group": "P6_3/mmc", "lattice_lengths_A": [2.912, 2.912, 12.758], "face": "(0001)", "cells_in_the_ending": 1, "outer_planes_before_relaxing": "V, C at 1.1 Å, V at 2.2 Å", "on_the_relaxed_bare_face": "each element's outermost atom lies at a depth of 0.0 Å for V, 1.0 Å for C and 4.3 Å for Ga", "note": "The lattice lengths are the unstrained crystal's, and the bare levels the strained film's.", "bare_work_function_eV": 4.91}, "fit": "16 cells of V₂GaC(0001) on 3 of RbLuSe₂(10-14), with [10-10] along [3-2-1-1], in 113.6 Å² and 200 atoms; the film is strained by +0.0% and −3.3% in the plane and +1.3% along its normal", "values": {"electron_barrier_eV": 0.16, "hole_barrier_eV": 2.5, "work_of_separation_J_per_m2": 1.47, "shortest_distance_across_A": 2.52, "interface_dipole_eV": 2.66}, "standard_errors": {"electron_barrier_eV": 0.2, "hole_barrier_eV": 0.2, "interface_dipole_eV": 0.2}, "definitions": {"electron_barrier_eV": "The substrate's conduction edge less the Fermi level.", "hole_barrier_eV": "The Fermi level less the substrate's valence edge.", "work_of_separation_J_per_m2": "The energy to part the interface into two relaxed slabs, with the film still strained.", "shortest_distance_across_A": "The shortest distance between an atom of the substrate and one of the film.", "interface_dipole_eV": "How far joining raises the film's levels against the substrate's, from where a common vacuum level puts them.", "standard_errors": "Rough allowances for tied endings, a field in a slab, charge in r²SCAN's bands or a semimetal's gap on the k-mesh. They aren't statistical, and leave out the method's own error."}, "search": ["the learned potential PET-MAD, with D3's dispersion, relaxed 32 placings of 2 pairs of endings, and has a work of separation of 1.88 J/m² for this one", "RbLuSe₂ ends, before relaxing and in one cell of its face, in RbLuSe, Se at 0.5 Å", "V₂GaC ends, before relaxing and in one cell of its face, in V, C at 1.1 Å, V at 2.2 Å"], "other_endings": ["in the same DFT with V₂GaC ending in Ga, V at 2.1 Å, which ranks 0.79 J/m² behind: electron barrier 0.99 eV, hole barrier 1.67 eV, dipole +1.31 eV and work of separation 0.68 J/m², with a bare work function of 4.39 eV for V₂GaC and Ga–Se nearest across (its joined cell's furthest atom, of Se, moved 0.37 Å)"], "bonding": "shortest distance across 2.52 Å (V–Se, the film's atom first); contacts within 1.17 times their covalent radii and 0.7 Å of both atoms' shortest: V–Se 14.1 per nm² at 2.52–3.19 Å, V–Lu 7.0 per nm² at 2.90–3.23 Å, V–Rb 3.5 per nm² at 2.93–3.41 Å", "structure": {"cell_A": [[4.111, 9.207, 0.0], [-12.333, 0.0, 0.0], [0.0, 0.0, 43.2]], "symbols": "Se Rb Lu Se Se Rb Lu Se Se Rb Lu Se Se Rb Lu Se Se Rb Lu Se Se Rb Lu Se Se Rb Lu Se Se Rb Lu Se Se Rb Lu Se Se Rb Lu Se Se Rb Lu Se Se Rb Lu Se Se Rb Lu Se Se Rb Lu Se Se Rb Lu Se Se Rb Lu Se Se Rb Lu Se Se Rb Lu Se Ga V C V Ga V C V Ga V C V Ga V C V Ga V C V Ga V C V Ga V C V Ga V C V Ga V C V Ga V C V Ga V C V Ga V C V Ga V C V Ga V C V Ga V C V Ga V C V Ga V C V Ga V C V Ga V C V Ga V C V Ga V C V Ga V C V Ga V C V Ga V C V Ga V C V Ga V C V Ga V C V Ga V C V Ga V C V Ga V C V Ga V C V Ga V C V", "substrate_atoms": 72, "positions_from_the_learned_potential_A": [[-4.11, 2.72, 7.1], [-2.05, 9.16, 7.09], [-6.17, 4.48, 7.62], [-4.11, 6.46, 7.58], [-6.17, 4.55, 10.32], [-4.11, 1.83, 10.37], [-4.11, 6.52, 10.4], [-6.17, 8.41, 10.62], [-4.11, 6.39, 13.25], [-6.17, 3.7, 13.48], [-6.17, 8.3, 13.48], [-4.11, 1.02, 13.71], [-6.17, 8.22, 16.3], [-4.11, 5.54, 16.53], [-4.11, 0.93, 16.53], [-6.17, 2.85, 16.76], [-4.15, 0.85, 19.36], [-6.16, 7.28, 19.6], [-6.16, 2.78, 19.49], [-4.14, 4.65, 19.88], [-6.06, 2.79, 23.22], [-4.35, 9.2, 22.48], [-8.48, 4.49, 22.79], [-6.17, 6.27, 23.2], [0.0, 2.72, 7.1], [2.06, 9.16, 7.09], [-2.06, 4.48, 7.62], [0.0, 6.46, 7.58], [-2.05, 4.55, 10.32], [0.0, 1.83, 10.37], [-0.0, 6.52, 10.4], [-2.06, 8.41, 10.62], [-0.0, 6.39, 13.25], [-2.06, 3.7, 13.48], [-2.06, 8.3, 13.48], [-0.0, 1.02, 13.71], [-2.06, 8.22, 16.3], [-0.0, 5.54, 16.53], [-0.0, 0.93, 16.53], [-2.06, 2.85, 16.76], [0.05, 0.84, 19.31], [-2.07, 7.34, 19.64], [-2.04, 2.75, 19.61], [0.04, 4.69, 19.84], [-1.93, 2.48, 22.35], [-4.18, 0.12, 22.48], [-3.86, 4.49, 22.7], [-2.05, 6.62, 23.14], [-8.22, 2.72, 7.1], [-6.16, 9.16, 7.09], [-10.28, 4.48, 7.62], [-8.22, 6.46, 7.58], [-10.28, 4.55, 10.32], [-8.22, 1.83, 10.37], [-8.22, 6.52, 10.4], [2.05, 8.41, 10.62], [-8.22, 6.39, 13.25], [-10.28, 3.7, 13.48], [2.06, 8.3, 13.48], [-8.22, 1.02, 13.71], [2.06, 8.22, 16.3], [-8.22, 5.54, 16.53], [-8.22, 0.93, 16.53], [-10.28, 2.85, 16.76], [-8.23, 0.86, 19.41], [2.04, 7.36, 19.62], [-10.3, 2.78, 19.46], [-8.24, 4.61, 19.98], [-10.62, 2.6, 23.22], [-8.16, 9.01, 22.27], [-0.18, 4.63, 22.66], [1.97, 6.65, 23.16], [-10.8, 2.53, 36.11], [-11.49, 0.99, 34.0], [-0.1, 2.34, 32.88], [-10.81, 2.53, 31.76], [-11.51, 1.01, 29.64], [-10.83, 2.55, 27.55], [-0.13, 2.32, 26.3], [-11.41, 1.01, 25.27], [-8.49, 4.26, 36.11], [-9.18, 2.72, 34.0], [-10.12, 4.06, 32.88], [-8.49, 4.26, 31.76], [-9.18, 2.75, 29.65], [-8.45, 4.27, 27.51], [-10.1, 4.07, 26.42], [-9.18, 2.72, 25.31], [-8.74, 7.14, 36.11], [-9.44, 5.59, 34.0], [1.95, 6.94, 32.88], [-8.75, 7.14, 31.76], [-9.43, 5.6, 29.64], [-8.73, 7.15, 27.53], [1.94, 6.94, 26.45], [-9.45, 5.62, 25.34], [-6.43, 8.86, 36.11], [-7.13, 7.32, 34.0], [-8.07, 8.67, 32.88], [-6.44, 8.86, 31.76], [-7.12, 7.32, 29.65], [-6.48, 8.87, 27.55], [-8.09, 8.68, 26.35], [-7.08, 7.34, 25.3], [-8.23, 1.38, 36.11], [-4.81, 9.04, 34.0], [-9.87, 1.19, 32.88], [-8.24, 1.38, 31.76], [-4.82, 9.06, 29.65], [-8.23, 1.42, 27.56], [-9.86, 1.2, 26.46], [-4.79, 9.06, 25.44], [-5.92, 3.11, 36.11], [-6.61, 1.56, 34.0], [-7.55, 2.91, 32.88], [-5.92, 3.11, 31.76], [-6.6, 1.59, 29.66], [-5.92, 3.13, 27.53], [-7.53, 2.92, 26.39], [-6.61, 1.52, 25.32], [-3.61, 4.83, 36.11], [-4.3, 3.29, 34.0], [-5.24, 4.64, 32.88], [-3.61, 4.83, 31.76], [-4.28, 3.3, 29.64], [-3.59, 4.82, 27.49], [-5.23, 4.65, 26.37], [-4.36, 3.25, 25.29], [-6.18, 5.99, 36.11], [-6.87, 4.44, 34.0], [-7.81, 5.79, 32.88], [-6.18, 5.99, 31.76], [-6.86, 4.45, 29.65], [-6.18, 5.97, 27.54], [-7.79, 5.8, 26.37], [-6.85, 4.44, 25.2], [-3.86, 7.71, 36.11], [-4.56, 6.17, 34.0], [-5.5, 7.52, 32.88], [-3.87, 7.71, 31.76], [-4.55, 6.15, 29.65], [-3.87, 7.68, 27.57], [-5.5, 7.52, 26.45], [-4.57, 6.19, 25.28], [-5.66, 0.23, 36.11], [-2.24, 7.89, 34.0], [-7.3, 0.03, 32.88], [-5.67, 0.23, 31.76], [-2.23, 7.89, 29.66], [-5.66, 0.22, 27.57], [-7.3, 0.03, 26.5], [-2.26, 7.92, 25.33], [-3.35, 1.96, 36.11], [-4.04, 0.41, 34.0], [-4.98, 1.76, 32.88], [-3.35, 1.96, 31.76], [-4.02, 0.44, 29.65], [-3.32, 1.98, 27.5], [-4.99, 1.74, 26.44], [-4.05, 0.39, 25.4], [-1.04, 3.68, 36.11], [-1.73, 2.14, 34.0], [-2.67, 3.49, 32.88], [-1.04, 3.68, 31.76], [-1.72, 2.15, 29.63], [-1.05, 3.67, 27.47], [-2.67, 3.49, 26.31], [-1.79, 2.16, 25.11], [-1.29, 6.56, 36.11], [-1.99, 5.02, 34.0], [-2.93, 6.36, 32.88], [-1.3, 6.56, 31.76], [-1.98, 5.01, 29.63], [-1.29, 6.54, 27.53], [-2.93, 6.37, 26.4], [-2.0, 5.07, 25.25], [1.02, 8.29, 36.11], [0.32, 6.74, 34.0], [-0.62, 8.09, 32.88], [1.01, 8.29, 31.76], [0.33, 6.75, 29.65], [1.02, 8.28, 27.55], [-0.62, 8.07, 26.42], [0.37, 6.73, 25.25], [-0.78, 0.81, 36.11], [2.64, 8.47, 34.0], [-2.42, 0.61, 32.88], [-0.79, 0.81, 31.76], [2.65, 8.5, 29.64], [-0.79, 0.83, 27.46], [-2.41, 0.61, 26.36], [2.59, 8.42, 25.28], [1.28, 5.41, 36.11], [0.58, 3.87, 34.0], [-0.36, 5.21, 32.88], [1.27, 5.41, 31.76], [0.56, 3.87, 29.64], [1.26, 5.4, 27.54], [-0.35, 5.21, 26.37], [0.63, 3.83, 25.3]], "relaxed_positions_A": [[-4.11, 2.72, 7.1], [-2.05, 9.16, 7.09], [-6.17, 4.48, 7.62], [-4.11, 6.46, 7.58], [-6.17, 4.55, 10.32], [-4.11, 1.83, 10.37], [-4.11, 6.52, 10.4], [-6.17, 8.41, 10.62], [-4.11, 6.39, 13.25], [-6.17, 3.7, 13.48], [-6.17, 8.3, 13.48], [-4.11, 1.02, 13.71], [-6.17, 8.22, 16.3], [-4.11, 5.54, 16.53], [-4.11, 0.93, 16.53], [-6.17, 2.85, 16.76], [-4.15, 0.86, 19.32], [-6.17, 7.31, 19.65], [-6.16, 2.79, 19.48], [-4.15, 4.65, 19.86], [-6.05, 2.78, 23.22], [-4.33, 9.2, 22.48], [-8.45, 4.44, 22.79], [-6.16, 6.25, 23.23], [0.0, 2.72, 7.1], [2.06, 9.16, 7.09], [-2.06, 4.48, 7.62], [0.0, 6.46, 7.58], [-2.05, 4.55, 10.32], [0.0, 1.83, 10.37], [-0.0, 6.52, 10.4], [-2.06, 8.41, 10.62], [0.0, 6.39, 13.25], [-2.06, 3.7, 13.48], [-2.06, 8.3, 13.48], [0.0, 1.02, 13.71], [-2.06, 8.22, 16.3], [0.0, 5.54, 16.53], [0.0, 0.93, 16.53], [-2.06, 2.85, 16.76], [0.04, 0.86, 19.28], [-2.07, 7.35, 19.65], [-2.05, 2.77, 19.63], [0.03, 4.68, 19.8], [-1.96, 2.52, 22.33], [-4.17, 0.13, 22.46], [-3.89, 4.53, 22.72], [-1.98, 6.59, 23.08], [-8.22, 2.72, 7.1], [-6.16, 9.16, 7.09], [-10.28, 4.48, 7.62], [-8.22, 6.46, 7.58], [-10.28, 4.55, 10.32], [-8.22, 1.83, 10.37], [-8.22, 6.52, 10.4], [2.05, 8.41, 10.62], [-8.22, 6.39, 13.25], [-10.28, 3.7, 13.48], [2.06, 8.3, 13.48], [-8.22, 1.02, 13.71], [2.06, 8.22, 16.3], [-8.22, 5.54, 16.53], [-8.22, 0.93, 16.53], [-10.28, 2.85, 16.76], [-8.23, 0.88, 19.36], [2.03, 7.38, 19.67], [-10.3, 2.79, 19.46], [-8.25, 4.61, 19.94], [-10.6, 2.58, 23.21], [-8.22, 9.04, 22.29], [-0.15, 4.61, 22.63], [1.97, 6.6, 23.14], [-10.8, 2.53, 36.09], [-11.49, 0.99, 33.98], [-0.1, 2.33, 32.86], [-10.8, 2.53, 31.74], [-11.5, 1.01, 29.64], [-10.82, 2.54, 27.55], [-0.12, 2.33, 26.31], [-11.43, 1.01, 25.31], [-8.48, 4.26, 36.09], [-9.18, 2.71, 33.98], [-10.12, 4.06, 32.86], [-8.49, 4.26, 31.74], [-9.17, 2.75, 29.64], [-8.45, 4.27, 27.51], [-10.1, 4.06, 26.43], [-9.18, 2.72, 25.33], [-8.74, 7.13, 36.09], [-9.43, 5.59, 33.98], [1.96, 6.94, 32.86], [-8.75, 7.13, 31.74], [-9.42, 5.62, 29.63], [-8.74, 7.15, 27.53], [1.94, 6.94, 26.43], [-9.45, 5.61, 25.34], [-6.43, 8.86, 36.09], [-7.12, 7.32, 33.98], [-8.06, 8.66, 32.86], [-6.43, 8.86, 31.74], [-7.11, 7.34, 29.64], [-6.47, 8.86, 27.55], [-8.08, 8.68, 26.35], [-7.1, 7.32, 25.33], [-8.23, 1.38, 36.09], [-4.81, 9.04, 33.98], [-9.86, 1.18, 32.86], [-8.23, 1.38, 31.74], [-4.8, 9.07, 29.65], [-8.23, 1.39, 27.56], [-9.86, 1.2, 26.45], [-4.8, 9.04, 25.43], [-5.91, 3.1, 36.09], [-6.61, 1.56, 33.98], [-7.55, 2.91, 32.86], [-5.92, 3.1, 31.74], [-6.59, 1.59, 29.64], [-5.92, 3.12, 27.54], [-7.54, 2.92, 26.38], [-6.62, 1.53, 25.33], [-3.6, 4.83, 36.09], [-4.3, 3.29, 33.98], [-5.24, 4.63, 32.86], [-3.61, 4.83, 31.74], [-4.27, 3.31, 29.63], [-3.59, 4.82, 27.5], [-5.24, 4.64, 26.4], [-4.36, 3.26, 25.3], [-6.17, 5.98, 36.09], [-6.86, 4.44, 33.98], [-7.81, 5.79, 32.86], [-6.18, 5.98, 31.74], [-6.85, 4.46, 29.65], [-6.19, 5.96, 27.55], [-7.8, 5.79, 26.38], [-6.82, 4.44, 25.19], [-3.86, 7.71, 36.09], [-4.55, 6.16, 33.98], [-5.49, 7.51, 32.86], [-3.86, 7.71, 31.74], [-4.53, 6.17, 29.64], [-3.86, 7.68, 27.56], [-5.51, 7.51, 26.45], [-4.59, 6.17, 25.32], [-5.66, 0.23, 36.09], [-2.24, 7.89, 33.98], [-7.29, 0.03, 32.86], [-5.66, 0.23, 31.74], [-2.22, 7.9, 29.65], [-5.66, 0.21, 27.55], [-7.28, 0.02, 26.46], [-2.26, 7.89, 25.32], [-3.34, 1.95, 36.09], [-4.04, 0.41, 33.98], [-4.98, 1.76, 32.86], [-3.35, 1.95, 31.74], [-4.01, 0.45, 29.63], [-3.33, 1.96, 27.49], [-5.0, 1.74, 26.43], [-4.05, 0.4, 25.37], [-1.03, 3.68, 36.09], [-1.73, 2.14, 33.98], [-2.67, 3.48, 32.86], [-1.04, 3.68, 31.74], [-1.7, 2.16, 29.62], [-1.05, 3.67, 27.48], [-2.67, 3.49, 26.31], [-1.79, 2.16, 25.13], [-1.29, 6.56, 36.09], [-1.98, 5.01, 33.98], [-2.92, 6.36, 32.86], [-1.29, 6.56, 31.74], [-1.97, 5.03, 29.62], [-1.28, 6.54, 27.52], [-2.93, 6.36, 26.39], [-1.99, 5.04, 25.25], [1.02, 8.28, 36.09], [0.33, 6.74, 33.98], [-0.61, 8.09, 32.86], [1.02, 8.28, 31.74], [0.34, 6.77, 29.64], [1.02, 8.29, 27.52], [-0.61, 8.06, 26.37], [0.36, 6.69, 25.24], [-0.78, 0.8, 36.09], [2.64, 8.47, 33.98], [-2.41, 0.61, 32.86], [-0.78, 0.8, 31.74], [2.66, 8.51, 29.63], [-0.79, 0.83, 27.46], [-2.4, 0.62, 26.33], [2.61, 8.41, 25.29], [1.28, 5.41, 36.09], [0.59, 3.86, 33.98], [-0.35, 5.21, 32.86], [1.28, 5.41, 31.74], [0.58, 3.9, 29.63], [1.26, 5.4, 27.53], [-0.35, 5.2, 26.37], [0.62, 3.84, 25.32]], "largest_force_eV_per_A": 0.037}, "notes_on_the_results": {"warnings": ["The Fermi level has reached r²SCAN's own conduction band, whose carriers hold it back, so the barriers are less sure. The edges are read just behind the relaxed atoms."]}, "run_times": ["structure search with the learned potential PET-MAD and D3 (200 atoms): 306 s on 16 vCPUs (AMD EPYC).", "r²SCAN+rVV10 potentials and edges of a bulk crystal in our DFT code (4 atoms): 6 s on 16 vCPUs (AMD EPYC).", "HSE06 band edges of a bulk crystal in our DFT code (4 atoms): 39 s on 16 vCPUs (AMD EPYC).", "r²SCAN+rVV10 relaxation of a slab in our DFT code, 4 runs (72 to 200 atoms): 144 to 4,926 s each on 16 vCPUs (AMD EPYC, Intel Xeon).", "r²SCAN+rVV10 single point of a slab in our DFT code, 2 runs (200 atoms): 2,458 to 4,328 s each on 60 vCPUs (Intel Xeon).", "r²SCAN+rVV10 single point of a slab in our DFT code (72 atoms): 314 s on 16 vCPUs (AMD EPYC).", "r²SCAN+rVV10 relaxation of a slab in our DFT code, 2 runs (128 atoms): 98 to 151 s each on 16 vCPUs (AMD EPYC, Intel Xeon).", "r²SCAN+rVV10 single point of a slab in our DFT code, 2 runs (128 atoms): 174 to 348 s each on 16 vCPUs (AMD EPYC, Intel Xeon)."]}